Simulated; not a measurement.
{"material": "perovskite SrTiO₃ with 6 Ca for Sr and 6 Hf for Ti in 8 formula units, with its cations in a quasi-random order, stress-free", "wanted": "its energy against competing phases", "series": ["perovskite SrTiO₃ with 6 M for Sr and 6 Hf for Ti in 8 formula units, with its cations in a quasi-random order, stress-free: M changes", "perovskite SrTiO₃ with 6 Ca for Sr and 6 M for Ti in 8 formula units, with its cations in a quasi-random order, stress-free: M changes", "perovskite SrTiO₃ with 6 Ca for Sr in 8 formula units, made neutral, with its cations in a quasi-random order, stress-free: what makes it neutral changes", "perovskite SrTiO₃ with n times 1 Ca for Sr and 1 Hf for Ti, with its cations in a quasi-random order, stress-free: the share changes", "perovskite ATiO₃ with 6 Ca for A and 6 Hf for Ti in 8 formula units, with its cations in a quasi-random order, stress-free: A changes"], "method": "Plane-wave PAW DFT in VASP 6.6.1 (a patched build, r10), at 0 K and without spin, in a neutral periodic cell, Sr₂Ca₆Ti₂Hf₆O₂₄. It has a cutoff of 600 eV, mostly the GW potentials, a correction for Pulay stress, and 8 k-points, moved a quarter of a step off Γ. Its cations' order is the one in that cell whose pair correlations are nearest to a random alloy's. The learned potential PET-MAD searched for distortions from 34 shaken starts, and PBEsol relaxed its lowest 3 minima and went on from the lowest. As the cell repeats, its remaining Sr and Ti atoms form endless rows of sites under 4 Å apart. Each functional relaxed the atoms and the lattice itself, and went on downhill wherever a vibration at Γ was unstable, alone or with a strain, whose stiffness was taken from the learned potential. So only distortions with this cell's period were tried. Each other phase has its own search and relaxations, in a cell and on a k-mesh of its own. HSE06's energies are for the r²SCAN+rVV10 structures, as PBEsol's on a fine k-mesh plus the hybrid's change from it on a coarse one.", "definitions": "A formula unit is that of the undoped host, SrTiO₃, with its share of any added or missing atoms. Energies have no zero-point or thermal part, and no surfaces. A cell's framework is the bonds of the cations on Ti's sites, up to 1.3 times each one's mean length. The cell counts as its phase while it keeps most of the ideal framework's bonds, gains few others, and keeps roughly its shape, so it may be tilted, distorted, or rebuilt around a dopant. Coordinations are Hoppe's effective ones. Other compounds of these elements, which weren't tried, may lie lower.", "known_errors": ["These energies have no check against measurements for such oxides.", "In four cases, finer k-meshes moved these energies by up to 1.5 meV per formula unit (6% of that difference), and HSE06's by up to 4 meV (1% of that one).", "A doped cell is one arrangement, and not an average over them. So the arrangement, and the cell's shape, can decide the sign of a change, and of a trend with the share.", "The learned potential slightly favours polar forms. Of the first 135 cells that were searched again from another seed, two ended lower, by 1 and 4 meV per formula unit. "], "a_formula_unit_could_split_into": {"perovskite SrTiO₃": 0.25, "perovskite CaHfO₃": 0.75}, "its energy over the compounds into which it could split, in meV per formula unit": {"r²SCAN+rVV10": 103.5, "PBEsol": 94.7, "LDA": 105.7, "HSE06": 97.1, "methods_agree_on_the_sign": "yes"}, "each_phase_in_r²SCAN+rVV10": {"perovskite": {"space_group": "P1", "a_b_c_A": [3.96, 3.985, 3.954], "volume_per_formula_unit_A3": 62.37, "mean_bond_A_and_coordination": {"Sr": [2.587, 7.4], "Ca": [2.476, 6.9], "Hf": [2.072, 6.0], "Ti": [1.954, 5.4]}, "framework's_bonds": {"ideal": 48, "lost": 0, "new": 0}, "largest_shift_from_an_ideal_site_A": 0.67, "HSE06_gap_eV": 4.83}, "perovskite SrTiO₃": {"space_group": "Cc", "a_b_c_A": [3.899, 3.899, 3.894], "volume_per_formula_unit_A3": 59.2, "mean_bond_A_and_coordination": {"Sr": [2.743, 11.7], "Ti": [1.949, 5.9]}, "framework's_bonds": {"ideal": 24, "lost": 0, "new": 0}, "largest_shift_from_an_ideal_site_A": 0.13, "HSE06_gap_eV": 3.49}, "perovskite CaHfO₃": {"space_group": "Pnma", "a_b_c_A": [3.98, 3.98, 3.971], "volume_per_formula_unit_A3": 62.87, "mean_bond_A_and_coordination": {"Ca": [2.443, 6.4], "Hf": [2.079, 6.0]}, "framework's_bonds": {"ideal": 24, "lost": 0, "new": 0}, "largest_shift_from_an_ideal_site_A": 0.62, "HSE06_gap_eV": 6.17}}, "run_times": ["a search with the learned potential PET-MAD, 3 runs (20 to 40 atoms): 56 to 478 s each on 16 vCPUs (AMD EPYC, Intel Xeon).", "PBEsol relaxation in VASP, 4 runs (40 atoms): 233 to 511 s each on 32 vCPUs (AMD EPYC).", "PBEsol forces on displaced atoms in VASP, 13 runs (40 atoms): 1,206 to 2,772 s each on 32 vCPUs (AMD EPYC, Intel Xeon).", "r²SCAN+rVV10 relaxation in VASP (40 atoms): 901 s on 32 vCPUs (AMD EPYC).", "PBEsol permittivity and Born charges by perturbation theory in VASP, 2 runs (40 atoms): 1,026 to 1,537 s each on 32 vCPUs (AMD EPYC).", "r²SCAN+rVV10 forces on displaced atoms in VASP, 7 runs (40 atoms): 736 to 1,332 s each on 32 vCPUs (AMD EPYC, Intel Xeon).", "r²SCAN+rVV10 relaxation under constant forces in VASP, 2 runs (40 atoms): 938 to 1,145 s each on 32 vCPUs (AMD EPYC, Intel Xeon).", "r²SCAN+rVV10 levels on a fine mesh in VASP (40 atoms): 1,077 s on 32 vCPUs (Intel Xeon).", "PBEsol relaxation under constant forces in VASP, 2 runs (40 atoms): 393 to 534 s each on 32 vCPUs (AMD EPYC, Intel Xeon).", "PBEsol levels on a fine mesh in VASP, 2 runs (40 atoms): 380 to 578 s each on 32 vCPUs (AMD EPYC, Intel Xeon).", "LDA relaxation in VASP (40 atoms): 550 s on 32 vCPUs (AMD EPYC).", "LDA forces on displaced atoms in VASP, 5 runs (40 atoms): 418 to 1,033 s each on 32 vCPUs (AMD EPYC, Intel Xeon).", "LDA permittivity and Born charges by perturbation theory in VASP (40 atoms): 784 s on 32 vCPUs (AMD EPYC).", "LDA relaxation under constant forces in VASP, 2 runs (40 atoms): 355 to 456 s each on 32 vCPUs (AMD EPYC).", "LDA levels on a fine mesh in VASP (40 atoms): 689 s on 32 vCPUs (AMD EPYC).", "HSE06 single point in VASP, 3 runs (20 to 40 atoms): 371 to 1,760 s each on 32 vCPUs (AMD EPYC).", "dielectric-dependent hybrid single point in VASP (40 atoms): 2,072 s on 32 vCPUs (AMD EPYC).", "PBEsol relaxation in VASP, 4 runs (20 atoms): 111 to 316 s each on 16 vCPUs (AMD EPYC).", "PBEsol forces on displaced atoms in VASP, 4 runs (20 atoms): 459 to 1,289 s each on 16 vCPUs (AMD EPYC, Intel Xeon).", "r²SCAN+rVV10 relaxation in VASP, 3 runs (20 atoms): 293 to 1,237 s each on 16 vCPUs (AMD EPYC).", "PBEsol permittivity and Born charges by perturbation theory in VASP, 2 runs (20 atoms): 519 to 1,308 s each on 16 vCPUs (AMD EPYC).", "r²SCAN+rVV10 forces on displaced atoms in VASP, 5 runs (20 atoms): 593 to 840 s each on 16 vCPUs (AMD EPYC).", "LDA relaxation in VASP, 2 runs (20 atoms): 231 to 856 s each on 16 vCPUs (AMD EPYC).", "LDA forces on displaced atoms in VASP, 4 runs (20 atoms): 135 to 367 s each on 16 vCPUs (AMD EPYC).", "PBEsol levels on a fine mesh in VASP, 2 runs (20 atoms): 176 to 204 s each on 16 vCPUs (AMD EPYC)."]}